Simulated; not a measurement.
{"series": "Thermal ALD on RuAl(110) with Al(C2H5)3", "what_changes": "the metal's precursor", "about": "These values are gathered from the members' own records, and the series may have further members that aren't given here. A pair of members is compared in the methods that have both. The methods disagree on it if two put it in opposite orders, each by more than any stated margin, and it's otherwise too close to tell if one is within that margin. Signs are counted likewise. A percentage is null where the mean size is within the margin. Agreement between methods doesn't show that they're right.", "quantities": [{"quantity": "the lowest temperature at which the film grows, limited or not, in K", "methods_and_checks": ["Our own mean-field simulations of thermal ALD on one face of the film, every 25 °C from 50 to 650 °C, with rate constants from plane-wave DFT: rev-vdW-DF2's structures and vibrations, and each functional's single points. The model has only the film's own surface and buries free carbon only where a quantity says so, so it can miss the decomposition that ends a real window. It assumes that by-products never return, so that an uphill cycle can run, that a dose of Si or B limits itself, and that just one layer of a compound film can react in a cycle, and mixes freely. It also assumes that H and a co-reactant's own species don't crowd the precursor's, though in DFT's layers they do. Many windows rest on that, so a note gives rev-vdW-DF2's value with shared crowding where it differs. Each cycle has its own list of steps, whose choice can change a carbon-bearing precursor's growth hundreds of times, and decide whether there is any. A full layer can jam, since a step's products need their whole size in it, which can give a false lack of growth. Growth can be very sensitive to those sizes: making one residue 7% smaller cut one cycle's a hundredfold, and giving fragments that differ only in H their own sizes, in place of one, moved some onsets by over 200 K, in several functionals alike. Growth counts as the film's where it's near its composition, the precursor doesn't go on depositing with its residues, and no one foreign solid stays favoured, with over one atom a nm² of its foreign elements on the face, through all the doses (in unlimited growth, the precursor's) of the last cycle, or of most of the last ones where they swing. One usually is after some dose, so a real film may be impure. Growth doesn't count as self-limited where a longer dose of the precursor, or of a co-reactant with Al or Zn, was found to raise the deposit steeply, to several layers. All four functionals put every checked deposition from a halide, a carbonyl or RuO4 too far uphill, by about half of its enthalpy's mean size, so a lack of growth, or etching, may be false even where they agree. This model missed our pass mark against published processes (70% of each outcome right, and temperatures within 50 K, better than guessing their median and 75% in order). So did an earlier version, whose cases guided its changes. It ran at its own doses, on flat faces, and is fitted to no case, but wasn't built blind to any. Growth counted, self-limited or not, at any temperature that the paper tried, unless one foreign solid stayed favoured. The figures are rev-vdW-DF2's. Its new cases are too few for a pass. Of 6 processes that grew the metal, it grew it in 3, but all of those are just old cases with one more dose. In 6 that grew an oxide or a nitride, it grew no metal, but nothing else either. For 7 precursors, its temperatures of decomposition were a mean 219 K from the published ones (42% of the absolute temperature; +162 K with its sign), or 120 K (23%; +40 K) if their carbon can become graphite, against 85 K for guessing their median. Many of the published ones are only upper bounds, and one is disputed. On the old cases, which are no test of the changes, it grew the metal in 19 of the 24 that did (RPBE in 4, and rev-vdW-DF2 in 2 if every adsorbate crowds every other), and wrongly in 3 of the 11 that didn't. It was off by 78 K (16%; +58 K) in 18 lowest reported temperatures of growth, against 47 K for guessing, and by 267 K (50%; +255 K) in 8 of decomposition, or 126 K (24%; +37 K) with graphite, against 86 K. Temperatures outside 50 to 650 °C count as those ends, and without graphite 9 of the 15 precursors didn't decompose below 650 °C. Most of the processes that grew the metal burn the ligands of Ru, Rh or Ir, and none confirms the model's growth from a chloride, or of a silicide or an aluminide. The model also missed our pass mark on published processes for Co, Cu, Ni, Pt, W and four nitrides, with no silicide or aluminide among them. They were listed beforehand, but the model was then changed after runs on closely related cycles, and a few weren't calculated. In rev-vdW-DF2 it grew the metal in 13 of 15 that did (7 if every adsorbate crowds every other, and 4 in RPBE), though two of those were only a Cu precursor's own decomposition. The count stayed at 13 until more of nitrogen's steps were added, which made it 14, but that came after these results had been seen, so the gain is no test. It grew the metal in just 2 of 12 more that had been set aside as poorer tests. It grew a conducting nitride in 2 of 10 that did, and only from 450 °C. Of 28 that gave an oxide, another nitride or nothing, it wrongly grew the conductor in 11 (4 with that crowding), and nothing in 14. With O₂ or O₃ as the only co-reactant, all 12 processes of Co, Cu, Ni and W really gave oxides, but it gave the metal in 7. It was off by a mean 122 K (23% of the absolute temperature; +89 K with its sign) in 11 lowest reported temperatures of growth, most of all on the nitrides, against 79 K for guessing their median. In 11 temperatures of decomposition, many only bounds and none on Cu or Ni, it was off by 264 K (51%; +264 K), or 135 K (26%; +84 K) with graphite, against 66 K. Those figures count as 650 °C the 2 that didn't grow below that, and the 7 that didn't decompose (1 with graphite)."], "members": [{"member": "Ru(C6H6)(chd)", "note": "None up to 923 K in rev-vdW-DF2, r²SCAN+rVV10, optB88-vdW and RPBE. The precursor's carbon has no sink in the model's main runs, so any that stays shuts the face, and limits the growth by assumption. A lack of deposition by the precursor alone, or a window's upper end, is therefore no sign that it's stable. In the other limit, if its carbon can also become graphite with no barrier, which may be too easy, the precursor alone first goes on depositing at 250 °C in rev-vdW-DF2."}, {"member": "Ru(CO)5", "note": "None up to 923 K in rev-vdW-DF2, r²SCAN+rVV10, optB88-vdW and RPBE. The cycles already deposit from 498 K in rev-vdW-DF2 (solid C) and 373 K in optB88-vdW (solid C), and only the favouring of that solid keeps this from counting. How much of it would form wasn't calculated. Any metal from the precursor by itself grows at this compound face's rates, though it would soon cover the face, so such growth may be false. The precursor's carbon has no sink in the model's main runs, so any that stays shuts the face, and limits the growth by assumption. A lack of deposition by the precursor alone, or a window's upper end, is therefore no sign that it's stable. In the other limit, if its carbon can also become graphite with no barrier, which may be too easy, the precursor alone first goes on depositing at 125 °C in rev-vdW-DF2."}, {"member": "Ru(EtCp)2", "note": "None up to 923 K in rev-vdW-DF2, r²SCAN+rVV10, optB88-vdW and RPBE. The precursor's carbon has no sink in the model's main runs, so any that stays shuts the face, and limits the growth by assumption. A lack of deposition by the precursor alone, or a window's upper end, is therefore no sign that it's stable. In the other limit, if its carbon can also become graphite with no barrier, which may be too easy, the precursor alone first goes on depositing at 225 °C in rev-vdW-DF2."}, {"member": "Ru(Me-amd)2(CO)2", "note": "None up to 923 K in rev-vdW-DF2, r²SCAN+rVV10, optB88-vdW and RPBE. As the precursor lands, a ligand already lets go of much of its hold on the metal, so its binding includes that, and its first barriers aren't those of the whole molecule. Whether a search finds such a form is partly chance, and can make similar precursors' binding differ by over 2 eV. The precursor's carbon has no sink in the model's main runs, so any that stays shuts the face, and limits the growth by assumption. A lack of deposition by the precursor alone, or a window's upper end, is therefore no sign that it's stable. In the other limit, if its carbon can also become graphite with no barrier, which may be too easy, the precursor alone first goes on depositing at 200 °C in rev-vdW-DF2."}, {"member": "Ru(acac)2(CO)2", "note": "None up to 923 K in rev-vdW-DF2, r²SCAN+rVV10, optB88-vdW and RPBE. The precursor's carbon has no sink in the model's main runs, so any that stays shuts the face, and limits the growth by assumption. A lack of deposition by the precursor alone, or a window's upper end, is therefore no sign that it's stable. In the other limit, if its carbon can also become graphite with no barrier, which may be too easy, the precursor alone first goes on depositing at 450 °C in rev-vdW-DF2."}, {"member": "Ru(acac)3", "note": "None up to 923 K in rev-vdW-DF2, r²SCAN+rVV10, optB88-vdW and RPBE. As the precursor lands, a ligand already lets go of much of its hold on the metal, so its binding includes that, and its first barriers aren't those of the whole molecule. Whether a search finds such a form is partly chance, and can make similar precursors' binding differ by over 2 eV. The precursor's carbon has no sink in the model's main runs, so any that stays shuts the face, and limits the growth by assumption. A lack of deposition by the precursor alone, or a window's upper end, is therefore no sign that it's stable. In the other limit, if its carbon can also become graphite with no barrier, which may be too easy, the precursor alone first goes on depositing at 500 °C in rev-vdW-DF2."}, {"member": "Ru(chd)(CO)3", "note": "None up to 923 K in rev-vdW-DF2, r²SCAN+rVV10, optB88-vdW and RPBE. In rev-vdW-DF2 it may lie at a temperature above 673 K whose equations couldn't be integrated. Any metal from the precursor by itself grows at this compound face's rates, though it would soon cover the face, so such growth may be false. The precursor's carbon has no sink in the model's main runs, so any that stays shuts the face, and limits the growth by assumption. A lack of deposition by the precursor alone, or a window's upper end, is therefore no sign that it's stable. In the other limit, if its carbon can also become graphite with no barrier, which may be too easy, the precursor alone first goes on depositing at 175 °C in rev-vdW-DF2."}, {"member": "Ru(dmbd)(CO)3", "note": "None up to 923 K in rev-vdW-DF2, r²SCAN+rVV10, optB88-vdW and RPBE. The precursor's carbon has no sink in the model's main runs, so any that stays shuts the face, and limits the growth by assumption. A lack of deposition by the precursor alone, or a window's upper end, is therefore no sign that it's stable. In the other limit, if its carbon can also become graphite with no barrier, which may be too easy, the precursor alone first goes on depositing at 175 °C in rev-vdW-DF2."}, {"member": "Ru(tmm)(CO)3", "note": "None up to 923 K in rev-vdW-DF2, r²SCAN+rVV10, optB88-vdW and RPBE. The precursor's carbon has no sink in the model's main runs, so any that stays shuts the face, and limits the growth by assumption. A lack of deposition by the precursor alone, or a window's upper end, is therefore no sign that it's stable. In the other limit, if its carbon can also become graphite with no barrier, which may be too easy, the precursor alone first goes on depositing at 150 °C in rev-vdW-DF2."}, {"member": "Ru3(CO)12", "note": "None up to 923 K in rev-vdW-DF2, r²SCAN+rVV10, optB88-vdW and RPBE. The cycles already deposit from 598 K in rev-vdW-DF2 (solid C) and 373 K in optB88-vdW (solid C), and only the favouring of that solid keeps this from counting. How much of it would form wasn't calculated. Any metal from the precursor by itself grows at this compound face's rates, though it would soon cover the face, so such growth may be false. The precursor's carbon has no sink in the model's main runs, so any that stays shuts the face, and limits the growth by assumption. A lack of deposition by the precursor alone, or a window's upper end, is therefore no sign that it's stable. In the other limit, if its carbon can also become graphite with no barrier, which may be too easy, the precursor alone first goes on depositing at 150 °C in rev-vdW-DF2."}, {"member": "RuCl4", "note": "None up to 923 K in optB88-vdW and RPBE. With shared crowding, none. The cycles already deposit from 473 K in RPBE (solid C), and only the favouring of that solid keeps this from counting. How much of it would form wasn't calculated. At 175 °C rev-vdW-DF2 favours solid C after Al(C2H5)3, by 1.07 eV an atom. The model keeps such atoms on top, for another dose to remove, so a real film may be less pure, or that solid. Any metal from the precursor by itself grows at this compound face's rates, though it would soon cover the face, so such growth may be false. AlCl or RuCl3 (which is assumed to be as volatile as RuI3) leaves as fast as its vapour pressure in the model allows at 400 to 625 °C in rev-vdW-DF2; 350 to 600 °C in r²SCAN+rVV10; 175 to 200 and 425 to 650 °C in optB88-vdW. That rate is an upper bound, and the pressure can be several powers of ten off, so any etching, onset or end of growth there is unsure. Each functional takes free RuCl4 at its own lowest spin, with 0 unpaired electrons in rev-vdW-DF2, but 4 in r²SCAN+rVV10. On the face they all began from rev-vdW-DF2's spin, so one that favours another may bind it too weakly, by up to several tenths of an eV. At 50 °C in rev-vdW-DF2; 175 °C in optB88-vdW the cycles don't settle, but swing, and their mean is given. Such swings need the model's uniform layer, and may not be real. In rev-vdW-DF2 at 150 to 400 °C a dose converts or removes nearly all of the main solid in the one layer within reach, so with a deeper reach it might go on.", "rev-vdW-DF2": 423.0, "r²SCAN+rVV10": 398.0}, {"member": "RuCp2", "note": "None up to 923 K in rev-vdW-DF2, r²SCAN+rVV10, optB88-vdW and RPBE. The precursor's carbon has no sink in the model's main runs, so any that stays shuts the face, and limits the growth by assumption. A lack of deposition by the precursor alone, or a window's upper end, is therefore no sign that it's stable. In the other limit, if its carbon can also become graphite with no barrier, which may be too easy, the precursor alone first goes on depositing at 250 °C in rev-vdW-DF2."}, {"member": "RuF5", "note": "None up to 923 K in rev-vdW-DF2, r²SCAN+rVV10, optB88-vdW and RPBE. The cycles already deposit from 498 K in RPBE (solid C), and only the favouring of that solid keeps this from counting. How much of it would form wasn't calculated. AlF or AlF3 leaves as fast as its vapour pressure in the model allows at 375 to 500 °C in rev-vdW-DF2; 425 and 500 to 650 °C in r²SCAN+rVV10; 250 and 400 to 550 °C in optB88-vdW; 150 to 200 °C in RPBE. That rate is an upper bound, and the pressure can be several powers of ten off, so any etching, onset or end of growth there is unsure. At 300 °C in rev-vdW-DF2; 350 °C in optB88-vdW, where no growth is given, Ru starts to deposit within 200 more cycles, though perhaps not as the pure film. A functional was run so long at one temperature at most, so growth may start late at others too. At 350 to 400 °C in rev-vdW-DF2; 175 °C in RPBE the cycles don't settle, but swing, and their mean is given. Such swings need the model's uniform layer, and may not be real. In rev-vdW-DF2 at 400 °C a dose converts or removes nearly all of the main solid in the one layer within reach, so with a deeper reach it might go on."}, {"member": "RuH2(PF3)4", "note": "None up to 923 K in rev-vdW-DF2, r²SCAN+rVV10, optB88-vdW and RPBE. Any metal from the precursor by itself grows at this compound face's rates, though it would soon cover the face, so such growth may be false."}, {"member": "RuO4", "note": "None up to 923 K in rev-vdW-DF2, r²SCAN+rVV10, optB88-vdW and RPBE. RuO3 leaves as fast as its vapour pressure in the model allows at 425 to 450 °C in rev-vdW-DF2; 625 to 650 °C in r²SCAN+rVV10; 450 to 475 and 525 °C in optB88-vdW. That rate is an upper bound, and the pressure can be several powers of ten off, so any etching, onset or end of growth there is unsure. Near or below the simulated amounts of O*, DFT's layers rebuild the face or react, so their saturation is unsure, and a real face may go on reacting."}, {"member": "[RuCl2(CO)3]2", "note": "None up to 923 K in r²SCAN+rVV10, optB88-vdW and RPBE. With shared crowding, none. The cycles already deposit from 373 K in rev-vdW-DF2 (solid C), 398 K in r²SCAN+rVV10 (solid Al2O3), 348 K in optB88-vdW (solid C) and 498 K in RPBE (solid C), and only the favouring of that solid keeps this from counting. How much of it would form wasn't calculated. Any metal from the precursor by itself grows at this compound face's rates, though it would soon cover the face, so such growth may be false. The precursor's carbon has no sink in the model's main runs, so any that stays shuts the face, and limits the growth by assumption. A lack of deposition by the precursor alone, or a window's upper end, is therefore no sign that it's stable. In the other limit, if its carbon can also become graphite with no barrier, which may be too easy, the precursor alone first goes on depositing at 300 °C in rev-vdW-DF2. AlCl3 or RuCl3 (which is assumed to be as volatile as RuI3) leaves as fast as its vapour pressure in the model allows at 425 to 525 °C in rev-vdW-DF2; 375 to 625 °C in r²SCAN+rVV10; 75 and 425 to 500 °C in optB88-vdW. That rate is an upper bound, and the pressure can be several powers of ten off, so any etching, onset or end of growth there is unsure. In rev-vdW-DF2 at 175 to 400 °C a dose converts or removes nearly all of the main solid in the one layer within reach, so with a deeper reach it might go on.", "rev-vdW-DF2": 473.0}]}, {"quantity": "the lowest temperature at which the precursor by itself goes on depositing its metal, or a carbide, nitride, oxide or phosphide of it, in K", "methods_and_checks": ["Our own mean-field simulations of thermal ALD on one face of the film, every 25 °C from 50 to 650 °C, with rate constants from plane-wave DFT: rev-vdW-DF2's structures and vibrations, and each functional's single points. The model has only the film's own surface and buries free carbon only where a quantity says so, so it can miss the decomposition that ends a real window. It assumes that by-products never return, so that an uphill cycle can run, that a dose of Si or B limits itself, and that just one layer of a compound film can react in a cycle, and mixes freely. It also assumes that H and a co-reactant's own species don't crowd the precursor's, though in DFT's layers they do. Many windows rest on that, so a note gives rev-vdW-DF2's value with shared crowding where it differs. Each cycle has its own list of steps, whose choice can change a carbon-bearing precursor's growth hundreds of times, and decide whether there is any. A full layer can jam, since a step's products need their whole size in it, which can give a false lack of growth. Growth can be very sensitive to those sizes: making one residue 7% smaller cut one cycle's a hundredfold, and giving fragments that differ only in H their own sizes, in place of one, moved some onsets by over 200 K, in several functionals alike. Growth counts as the film's where it's near its composition, the precursor doesn't go on depositing with its residues, and no one foreign solid stays favoured, with over one atom a nm² of its foreign elements on the face, through all the doses (in unlimited growth, the precursor's) of the last cycle, or of most of the last ones where they swing. One usually is after some dose, so a real film may be impure. Growth doesn't count as self-limited where a longer dose of the precursor, or of a co-reactant with Al or Zn, was found to raise the deposit steeply, to several layers. All four functionals put every checked deposition from a halide, a carbonyl or RuO4 too far uphill, by about half of its enthalpy's mean size, so a lack of growth, or etching, may be false even where they agree. This model missed our pass mark against published processes (70% of each outcome right, and temperatures within 50 K, better than guessing their median and 75% in order). So did an earlier version, whose cases guided its changes. It ran at its own doses, on flat faces, and is fitted to no case, but wasn't built blind to any. Growth counted, self-limited or not, at any temperature that the paper tried, unless one foreign solid stayed favoured. The figures are rev-vdW-DF2's. Its new cases are too few for a pass. Of 6 processes that grew the metal, it grew it in 3, but all of those are just old cases with one more dose. In 6 that grew an oxide or a nitride, it grew no metal, but nothing else either. For 7 precursors, its temperatures of decomposition were a mean 219 K from the published ones (42% of the absolute temperature; +162 K with its sign), or 120 K (23%; +40 K) if their carbon can become graphite, against 85 K for guessing their median. Many of the published ones are only upper bounds, and one is disputed. On the old cases, which are no test of the changes, it grew the metal in 19 of the 24 that did (RPBE in 4, and rev-vdW-DF2 in 2 if every adsorbate crowds every other), and wrongly in 3 of the 11 that didn't. It was off by 78 K (16%; +58 K) in 18 lowest reported temperatures of growth, against 47 K for guessing, and by 267 K (50%; +255 K) in 8 of decomposition, or 126 K (24%; +37 K) with graphite, against 86 K. Temperatures outside 50 to 650 °C count as those ends, and without graphite 9 of the 15 precursors didn't decompose below 650 °C. Most of the processes that grew the metal burn the ligands of Ru, Rh or Ir, and none confirms the model's growth from a chloride, or of a silicide or an aluminide. The model also missed our pass mark on published processes for Co, Cu, Ni, Pt, W and four nitrides, with no silicide or aluminide among them. They were listed beforehand, but the model was then changed after runs on closely related cycles, and a few weren't calculated. In rev-vdW-DF2 it grew the metal in 13 of 15 that did (7 if every adsorbate crowds every other, and 4 in RPBE), though two of those were only a Cu precursor's own decomposition. The count stayed at 13 until more of nitrogen's steps were added, which made it 14, but that came after these results had been seen, so the gain is no test. It grew the metal in just 2 of 12 more that had been set aside as poorer tests. It grew a conducting nitride in 2 of 10 that did, and only from 450 °C. Of 28 that gave an oxide, another nitride or nothing, it wrongly grew the conductor in 11 (4 with that crowding), and nothing in 14. With O₂ or O₃ as the only co-reactant, all 12 processes of Co, Cu, Ni and W really gave oxides, but it gave the metal in 7. It was off by a mean 122 K (23% of the absolute temperature; +89 K with its sign) in 11 lowest reported temperatures of growth, most of all on the nitrides, against 79 K for guessing their median. In 11 temperatures of decomposition, many only bounds and none on Cu or Ni, it was off by 264 K (51%; +264 K), or 135 K (26%; +84 K) with graphite, against 66 K. Those figures count as 650 °C the 2 that didn't grow below that, and the 7 that didn't decompose (1 with graphite)."], "members": [{"member": "Ru(C6H6)(chd)", "note": "No temperature can be given in rev-vdW-DF2, r²SCAN+rVV10, optB88-vdW and RPBE. The precursor's carbon has no sink in the model's main runs, so any that stays shuts the face, and limits the growth by assumption. A lack of deposition by the precursor alone, or a window's upper end, is therefore no sign that it's stable. In the other limit, if its carbon can also become graphite with no barrier, which may be too easy, the precursor alone first goes on depositing at 250 °C in rev-vdW-DF2."}, {"member": "Ru(CO)5", "note": "Perhaps lower in RPBE. Any metal from the precursor by itself grows at this compound face's rates, though it would soon cover the face, so such growth may be false. The precursor's carbon has no sink in the model's main runs, so any that stays shuts the face, and limits the growth by assumption. A lack of deposition by the precursor alone, or a window's upper end, is therefore no sign that it's stable. In the other limit, if its carbon can also become graphite with no barrier, which may be too easy, the precursor alone first goes on depositing at 125 °C in rev-vdW-DF2.", "rev-vdW-DF2": 398.0, "r²SCAN+rVV10": 423.0, "optB88-vdW": 373.0, "RPBE": 323.0}, {"member": "Ru(EtCp)2", "note": "No temperature can be given in rev-vdW-DF2, r²SCAN+rVV10, optB88-vdW and RPBE. The precursor's carbon has no sink in the model's main runs, so any that stays shuts the face, and limits the growth by assumption. A lack of deposition by the precursor alone, or a window's upper end, is therefore no sign that it's stable. In the other limit, if its carbon can also become graphite with no barrier, which may be too easy, the precursor alone first goes on depositing at 225 °C in rev-vdW-DF2."}, {"member": "Ru(Me-amd)2(CO)2", "note": "No temperature can be given in rev-vdW-DF2, r²SCAN+rVV10, optB88-vdW and RPBE. As the precursor lands, a ligand already lets go of much of its hold on the metal, so its binding includes that, and its first barriers aren't those of the whole molecule. Whether a search finds such a form is partly chance, and can make similar precursors' binding differ by over 2 eV. The precursor's carbon has no sink in the model's main runs, so any that stays shuts the face, and limits the growth by assumption. A lack of deposition by the precursor alone, or a window's upper end, is therefore no sign that it's stable. In the other limit, if its carbon can also become graphite with no barrier, which may be too easy, the precursor alone first goes on depositing at 200 °C in rev-vdW-DF2."}, {"member": "Ru(acac)2(CO)2", "note": "No temperature can be given in rev-vdW-DF2, r²SCAN+rVV10, optB88-vdW and RPBE. The precursor's carbon has no sink in the model's main runs, so any that stays shuts the face, and limits the growth by assumption. A lack of deposition by the precursor alone, or a window's upper end, is therefore no sign that it's stable. In the other limit, if its carbon can also become graphite with no barrier, which may be too easy, the precursor alone first goes on depositing at 450 °C in rev-vdW-DF2."}, {"member": "Ru(acac)3", "note": "No temperature can be given in rev-vdW-DF2, r²SCAN+rVV10, optB88-vdW and RPBE. As the precursor lands, a ligand already lets go of much of its hold on the metal, so its binding includes that, and its first barriers aren't those of the whole molecule. Whether a search finds such a form is partly chance, and can make similar precursors' binding differ by over 2 eV. The precursor's carbon has no sink in the model's main runs, so any that stays shuts the face, and limits the growth by assumption. A lack of deposition by the precursor alone, or a window's upper end, is therefore no sign that it's stable. In the other limit, if its carbon can also become graphite with no barrier, which may be too easy, the precursor alone first goes on depositing at 500 °C in rev-vdW-DF2."}, {"member": "Ru(chd)(CO)3", "note": "Any metal from the precursor by itself grows at this compound face's rates, though it would soon cover the face, so such growth may be false. The precursor's carbon has no sink in the model's main runs, so any that stays shuts the face, and limits the growth by assumption. A lack of deposition by the precursor alone, or a window's upper end, is therefore no sign that it's stable. In the other limit, if its carbon can also become graphite with no barrier, which may be too easy, the precursor alone first goes on depositing at 175 °C in rev-vdW-DF2.", "rev-vdW-DF2": 473.0, "r²SCAN+rVV10": 498.0, "optB88-vdW": 423.0, "RPBE": 448.0}, {"member": "Ru(dmbd)(CO)3", "note": "No temperature can be given in rev-vdW-DF2, r²SCAN+rVV10, optB88-vdW and RPBE. The precursor's carbon has no sink in the model's main runs, so any that stays shuts the face, and limits the growth by assumption. A lack of deposition by the precursor alone, or a window's upper end, is therefore no sign that it's stable. In the other limit, if its carbon can also become graphite with no barrier, which may be too easy, the precursor alone first goes on depositing at 175 °C in rev-vdW-DF2."}, {"member": "Ru(tmm)(CO)3", "note": "No temperature can be given in rev-vdW-DF2, r²SCAN+rVV10, optB88-vdW and RPBE. The precursor's carbon has no sink in the model's main runs, so any that stays shuts the face, and limits the growth by assumption. A lack of deposition by the precursor alone, or a window's upper end, is therefore no sign that it's stable. In the other limit, if its carbon can also become graphite with no barrier, which may be too easy, the precursor alone first goes on depositing at 150 °C in rev-vdW-DF2."}, {"member": "Ru3(CO)12", "note": "Perhaps lower in RPBE. Any metal from the precursor by itself grows at this compound face's rates, though it would soon cover the face, so such growth may be false. The precursor's carbon has no sink in the model's main runs, so any that stays shuts the face, and limits the growth by assumption. A lack of deposition by the precursor alone, or a window's upper end, is therefore no sign that it's stable. In the other limit, if its carbon can also become graphite with no barrier, which may be too easy, the precursor alone first goes on depositing at 150 °C in rev-vdW-DF2.", "rev-vdW-DF2": 423.0, "r²SCAN+rVV10": 473.0, "optB88-vdW": 398.0, "RPBE": 323.0}, {"member": "RuCl4", "note": "Any metal from the precursor by itself grows at this compound face's rates, though it would soon cover the face, so such growth may be false. RuCl3 (which is assumed to be as volatile as RuI3) leaves as fast as its vapour pressure in the model allows at 400 to 600 °C in rev-vdW-DF2; 350 to 600 °C in r²SCAN+rVV10; 425 to 650 °C in optB88-vdW. That rate is an upper bound, and the pressure can be several powers of ten off, so any etching, onset or end of growth there is unsure. Each functional takes free RuCl4 at its own lowest spin, with 0 unpaired electrons in rev-vdW-DF2, but 4 in r²SCAN+rVV10. On the face they all began from rev-vdW-DF2's spin, so one that favours another may bind it too weakly, by up to several tenths of an eV.", "rev-vdW-DF2": 523.0, "r²SCAN+rVV10": 598.0, "optB88-vdW": 523.0, "RPBE": 698.0}, {"member": "RuCp2", "note": "No temperature can be given in rev-vdW-DF2, r²SCAN+rVV10, optB88-vdW and RPBE. The precursor's carbon has no sink in the model's main runs, so any that stays shuts the face, and limits the growth by assumption. A lack of deposition by the precursor alone, or a window's upper end, is therefore no sign that it's stable. In the other limit, if its carbon can also become graphite with no barrier, which may be too easy, the precursor alone first goes on depositing at 250 °C in rev-vdW-DF2."}, {"member": "RuF5", "note": "None up to 923 K in rev-vdW-DF2, r²SCAN+rVV10, optB88-vdW and RPBE. AlF or AlF3 leaves as fast as its vapour pressure in the model allows at 375 °C in rev-vdW-DF2; 425 and 500 °C in r²SCAN+rVV10; 425 °C in optB88-vdW; 150 °C in RPBE. That rate is an upper bound, and the pressure can be several powers of ten off, so any etching, onset or end of growth there is unsure."}, {"member": "RuH2(PF3)4", "note": "None up to 923 K in RPBE. With shared crowding, 623 K. Any metal from the precursor by itself grows at this compound face's rates, though it would soon cover the face, so such growth may be false.", "rev-vdW-DF2": 398.0, "r²SCAN+rVV10": 448.0, "optB88-vdW": 373.0}, {"member": "RuO4", "note": "None up to 923 K in rev-vdW-DF2, r²SCAN+rVV10, optB88-vdW and RPBE. RuO3 leaves as fast as its vapour pressure in the model allows at 425 to 450 °C in rev-vdW-DF2; 625 to 650 °C in r²SCAN+rVV10; 450 to 475 and 525 °C in optB88-vdW. That rate is an upper bound, and the pressure can be several powers of ten off, so any etching, onset or end of growth there is unsure. Near or below the simulated amounts of O*, DFT's layers rebuild the face or react, so their saturation is unsure, and a real face may go on reacting."}, {"member": "[RuCl2(CO)3]2", "note": "Any metal from the precursor by itself grows at this compound face's rates, though it would soon cover the face, so such growth may be false. The precursor's carbon has no sink in the model's main runs, so any that stays shuts the face, and limits the growth by assumption. A lack of deposition by the precursor alone, or a window's upper end, is therefore no sign that it's stable. In the other limit, if its carbon can also become graphite with no barrier, which may be too easy, the precursor alone first goes on depositing at 300 °C in rev-vdW-DF2. RuCl3 (which is assumed to be as volatile as RuI3) leaves as fast as its vapour pressure in the model allows at 425 to 525 °C in rev-vdW-DF2; 375 to 625 °C in r²SCAN+rVV10; 425 to 500 °C in optB88-vdW. That rate is an upper bound, and the pressure can be several powers of ten off, so any etching, onset or end of growth there is unsure.", "rev-vdW-DF2": 573.0, "r²SCAN+rVV10": 648.0, "optB88-vdW": 598.0, "RPBE": 523.0}], "agreement": {"margin": 25.0, "all methods but RPBE": {"on_each_member's_sign": {"agree": 6, "disagree": 0}, "on_each_pair's_order": {"agree": 11, "disagree": 0, "too_close_to_tell": 4}}, "all methods": {"on_each_member's_sign": {"agree": 6, "disagree": 0}, "on_each_pair's_order": {"agree": 10, "disagree": 1, "too_close_to_tell": 4}}, "r²SCAN+rVV10 against rev-vdW-DF2": {"on_each_member's_sign": {"agree": 6, "disagree": 0}, "on_each_pair's_order": {"agree": 11, "disagree": 0, "too_close_to_tell": 4}, "mean_difference": 50.0, "mean_absolute_difference_as_percent_of_the_mean_size": 10.8, "mean_absolute_difference_in_changes_between_members_as_percent_of_their_mean_size": 30.8}, "optB88-vdW against rev-vdW-DF2": {"on_each_member's_sign": {"agree": 6, "disagree": 0}, "on_each_pair's_order": {"agree": 11, "disagree": 0, "too_close_to_tell": 4}, "mean_difference": -16.7, "mean_absolute_difference_as_percent_of_the_mean_size": 5.4, "mean_absolute_difference_in_changes_between_members_as_percent_of_their_mean_size": 34.6}, "RPBE against rev-vdW-DF2": {"on_each_member's_sign": {"agree": 5, "disagree": 0}, "on_each_pair's_order": {"agree": 8, "disagree": 1, "too_close_to_tell": 1}, "mean_difference": -15.0, "mean_absolute_difference_as_percent_of_the_mean_size": 17.8, "mean_absolute_difference_in_changes_between_members_as_percent_of_their_mean_size": 133.3}}}, {"quantity": "the lowest temperature at which one dose of the precursor by itself leaves a C atom a nm² in broken ligands, in K", "methods_and_checks": ["Our own mean-field simulations of thermal ALD on one face of the film, every 25 °C from 50 to 650 °C, with rate constants from plane-wave DFT: rev-vdW-DF2's structures and vibrations, and each functional's single points. The model has only the film's own surface and buries free carbon only where a quantity says so, so it can miss the decomposition that ends a real window. It assumes that by-products never return, so that an uphill cycle can run, that a dose of Si or B limits itself, and that just one layer of a compound film can react in a cycle, and mixes freely. It also assumes that H and a co-reactant's own species don't crowd the precursor's, though in DFT's layers they do. Many windows rest on that, so a note gives rev-vdW-DF2's value with shared crowding where it differs. Each cycle has its own list of steps, whose choice can change a carbon-bearing precursor's growth hundreds of times, and decide whether there is any. A full layer can jam, since a step's products need their whole size in it, which can give a false lack of growth. Growth can be very sensitive to those sizes: making one residue 7% smaller cut one cycle's a hundredfold, and giving fragments that differ only in H their own sizes, in place of one, moved some onsets by over 200 K, in several functionals alike. Growth counts as the film's where it's near its composition, the precursor doesn't go on depositing with its residues, and no one foreign solid stays favoured, with over one atom a nm² of its foreign elements on the face, through all the doses (in unlimited growth, the precursor's) of the last cycle, or of most of the last ones where they swing. One usually is after some dose, so a real film may be impure. Growth doesn't count as self-limited where a longer dose of the precursor, or of a co-reactant with Al or Zn, was found to raise the deposit steeply, to several layers. All four functionals put every checked deposition from a halide, a carbonyl or RuO4 too far uphill, by about half of its enthalpy's mean size, so a lack of growth, or etching, may be false even where they agree. This model missed our pass mark against published processes (70% of each outcome right, and temperatures within 50 K, better than guessing their median and 75% in order). So did an earlier version, whose cases guided its changes. It ran at its own doses, on flat faces, and is fitted to no case, but wasn't built blind to any. Growth counted, self-limited or not, at any temperature that the paper tried, unless one foreign solid stayed favoured. The figures are rev-vdW-DF2's. Its new cases are too few for a pass. Of 6 processes that grew the metal, it grew it in 3, but all of those are just old cases with one more dose. In 6 that grew an oxide or a nitride, it grew no metal, but nothing else either. For 7 precursors, its temperatures of decomposition were a mean 219 K from the published ones (42% of the absolute temperature; +162 K with its sign), or 120 K (23%; +40 K) if their carbon can become graphite, against 85 K for guessing their median. Many of the published ones are only upper bounds, and one is disputed. On the old cases, which are no test of the changes, it grew the metal in 19 of the 24 that did (RPBE in 4, and rev-vdW-DF2 in 2 if every adsorbate crowds every other), and wrongly in 3 of the 11 that didn't. It was off by 78 K (16%; +58 K) in 18 lowest reported temperatures of growth, against 47 K for guessing, and by 267 K (50%; +255 K) in 8 of decomposition, or 126 K (24%; +37 K) with graphite, against 86 K. Temperatures outside 50 to 650 °C count as those ends, and without graphite 9 of the 15 precursors didn't decompose below 650 °C. Most of the processes that grew the metal burn the ligands of Ru, Rh or Ir, and none confirms the model's growth from a chloride, or of a silicide or an aluminide. The model also missed our pass mark on published processes for Co, Cu, Ni, Pt, W and four nitrides, with no silicide or aluminide among them. They were listed beforehand, but the model was then changed after runs on closely related cycles, and a few weren't calculated. In rev-vdW-DF2 it grew the metal in 13 of 15 that did (7 if every adsorbate crowds every other, and 4 in RPBE), though two of those were only a Cu precursor's own decomposition. The count stayed at 13 until more of nitrogen's steps were added, which made it 14, but that came after these results had been seen, so the gain is no test. It grew the metal in just 2 of 12 more that had been set aside as poorer tests. It grew a conducting nitride in 2 of 10 that did, and only from 450 °C. Of 28 that gave an oxide, another nitride or nothing, it wrongly grew the conductor in 11 (4 with that crowding), and nothing in 14. With O₂ or O₃ as the only co-reactant, all 12 processes of Co, Cu, Ni and W really gave oxides, but it gave the metal in 7. It was off by a mean 122 K (23% of the absolute temperature; +89 K with its sign) in 11 lowest reported temperatures of growth, most of all on the nitrides, against 79 K for guessing their median. In 11 temperatures of decomposition, many only bounds and none on Cu or Ni, it was off by 264 K (51%; +264 K), or 135 K (26%; +84 K) with graphite, against 66 K. Those figures count as 650 °C the 2 that didn't grow below that, and the 7 that didn't decompose (1 with graphite)."], "members": [{"member": "Ru(C6H6)(chd)", "note": "None up to 923 K in RPBE. Perhaps lower in rev-vdW-DF2, r²SCAN+rVV10 and optB88-vdW. The precursor's carbon has no sink in the model's main runs, so any that stays shuts the face, and limits the growth by assumption. A lack of deposition by the precursor alone, or a window's upper end, is therefore no sign that it's stable. In the other limit, if its carbon can also become graphite with no barrier, which may be too easy, the precursor alone first goes on depositing at 250 °C in rev-vdW-DF2.", "rev-vdW-DF2": 323.0, "r²SCAN+rVV10": 323.0, "optB88-vdW": 323.0}, {"member": "Ru(CO)5", "note": "Any metal from the precursor by itself grows at this compound face's rates, though it would soon cover the face, so such growth may be false. The precursor's carbon has no sink in the model's main runs, so any that stays shuts the face, and limits the growth by assumption. A lack of deposition by the precursor alone, or a window's upper end, is therefore no sign that it's stable. In the other limit, if its carbon can also become graphite with no barrier, which may be too easy, the precursor alone first goes on depositing at 125 °C in rev-vdW-DF2.", "rev-vdW-DF2": 673.0, "r²SCAN+rVV10": 698.0, "optB88-vdW": 673.0, "RPBE": 848.0}, {"member": "Ru(EtCp)2", "note": "None up to 923 K in RPBE. Perhaps lower in rev-vdW-DF2, r²SCAN+rVV10 and optB88-vdW. The precursor's carbon has no sink in the model's main runs, so any that stays shuts the face, and limits the growth by assumption. A lack of deposition by the precursor alone, or a window's upper end, is therefore no sign that it's stable. In the other limit, if its carbon can also become graphite with no barrier, which may be too easy, the precursor alone first goes on depositing at 225 °C in rev-vdW-DF2.", "rev-vdW-DF2": 323.0, "r²SCAN+rVV10": 323.0, "optB88-vdW": 323.0}, {"member": "Ru(Me-amd)2(CO)2", "note": "Perhaps lower in rev-vdW-DF2, r²SCAN+rVV10, optB88-vdW and RPBE. As the precursor lands, a ligand already lets go of much of its hold on the metal, so its binding includes that, and its first barriers aren't those of the whole molecule. Whether a search finds such a form is partly chance, and can make similar precursors' binding differ by over 2 eV. The precursor's carbon has no sink in the model's main runs, so any that stays shuts the face, and limits the growth by assumption. A lack of deposition by the precursor alone, or a window's upper end, is therefore no sign that it's stable. In the other limit, if its carbon can also become graphite with no barrier, which may be too easy, the precursor alone first goes on depositing at 200 °C in rev-vdW-DF2.", "rev-vdW-DF2": 323.0, "r²SCAN+rVV10": 323.0, "optB88-vdW": 323.0, "RPBE": 323.0}, {"member": "Ru(acac)2(CO)2", "note": "None up to 923 K in RPBE. Perhaps lower in rev-vdW-DF2, r²SCAN+rVV10 and optB88-vdW. The precursor's carbon has no sink in the model's main runs, so any that stays shuts the face, and limits the growth by assumption. A lack of deposition by the precursor alone, or a window's upper end, is therefore no sign that it's stable. In the other limit, if its carbon can also become graphite with no barrier, which may be too easy, the precursor alone first goes on depositing at 450 °C in rev-vdW-DF2.", "rev-vdW-DF2": 323.0, "r²SCAN+rVV10": 323.0, "optB88-vdW": 323.0}, {"member": "Ru(acac)3", "note": "None up to 923 K in RPBE. Perhaps lower in rev-vdW-DF2, r²SCAN+rVV10 and optB88-vdW. As the precursor lands, a ligand already lets go of much of its hold on the metal, so its binding includes that, and its first barriers aren't those of the whole molecule. Whether a search finds such a form is partly chance, and can make similar precursors' binding differ by over 2 eV. The precursor's carbon has no sink in the model's main runs, so any that stays shuts the face, and limits the growth by assumption. A lack of deposition by the precursor alone, or a window's upper end, is therefore no sign that it's stable. In the other limit, if its carbon can also become graphite with no barrier, which may be too easy, the precursor alone first goes on depositing at 500 °C in rev-vdW-DF2.", "rev-vdW-DF2": 323.0, "r²SCAN+rVV10": 323.0, "optB88-vdW": 323.0}, {"member": "Ru(chd)(CO)3", "note": "Perhaps lower in rev-vdW-DF2 and optB88-vdW. Any metal from the precursor by itself grows at this compound face's rates, though it would soon cover the face, so such growth may be false. The precursor's carbon has no sink in the model's main runs, so any that stays shuts the face, and limits the growth by assumption. A lack of deposition by the precursor alone, or a window's upper end, is therefore no sign that it's stable. In the other limit, if its carbon can also become graphite with no barrier, which may be too easy, the precursor alone first goes on depositing at 175 °C in rev-vdW-DF2.", "rev-vdW-DF2": 323.0, "r²SCAN+rVV10": 348.0, "optB88-vdW": 323.0, "RPBE": 348.0}, {"member": "Ru(dmbd)(CO)3", "note": "The precursor's carbon has no sink in the model's main runs, so any that stays shuts the face, and limits the growth by assumption. A lack of deposition by the precursor alone, or a window's upper end, is therefore no sign that it's stable. In the other limit, if its carbon can also become graphite with no barrier, which may be too easy, the precursor alone first goes on depositing at 175 °C in rev-vdW-DF2.", "rev-vdW-DF2": 423.0, "r²SCAN+rVV10": 423.0, "optB88-vdW": 448.0, "RPBE": 398.0}, {"member": "Ru(tmm)(CO)3", "note": "Perhaps lower in rev-vdW-DF2, r²SCAN+rVV10, optB88-vdW and RPBE. The precursor's carbon has no sink in the model's main runs, so any that stays shuts the face, and limits the growth by assumption. A lack of deposition by the precursor alone, or a window's upper end, is therefore no sign that it's stable. In the other limit, if its carbon can also become graphite with no barrier, which may be too easy, the precursor alone first goes on depositing at 150 °C in rev-vdW-DF2.", "rev-vdW-DF2": 323.0, "r²SCAN+rVV10": 323.0, "optB88-vdW": 323.0, "RPBE": 323.0}, {"member": "Ru3(CO)12", "note": "Any metal from the precursor by itself grows at this compound face's rates, though it would soon cover the face, so such growth may be false. The precursor's carbon has no sink in the model's main runs, so any that stays shuts the face, and limits the growth by assumption. A lack of deposition by the precursor alone, or a window's upper end, is therefore no sign that it's stable. In the other limit, if its carbon can also become graphite with no barrier, which may be too easy, the precursor alone first goes on depositing at 150 °C in rev-vdW-DF2.", "rev-vdW-DF2": 673.0, "r²SCAN+rVV10": 698.0, "optB88-vdW": 673.0, "RPBE": 848.0}, {"member": "RuCp2", "note": "None up to 923 K in RPBE. Perhaps lower in rev-vdW-DF2, r²SCAN+rVV10 and optB88-vdW. The precursor's carbon has no sink in the model's main runs, so any that stays shuts the face, and limits the growth by assumption. A lack of deposition by the precursor alone, or a window's upper end, is therefore no sign that it's stable. In the other limit, if its carbon can also become graphite with no barrier, which may be too easy, the precursor alone first goes on depositing at 250 °C in rev-vdW-DF2.", "rev-vdW-DF2": 323.0, "r²SCAN+rVV10": 323.0, "optB88-vdW": 323.0}, {"member": "[RuCl2(CO)3]2", "note": "None up to 923 K in rev-vdW-DF2, r²SCAN+rVV10, optB88-vdW and RPBE. Any metal from the precursor by itself grows at this compound face's rates, though it would soon cover the face, so such growth may be false. The precursor's carbon has no sink in the model's main runs, so any that stays shuts the face, and limits the growth by assumption. A lack of deposition by the precursor alone, or a window's upper end, is therefore no sign that it's stable. In the other limit, if its carbon can also become graphite with no barrier, which may be too easy, the precursor alone first goes on depositing at 300 °C in rev-vdW-DF2. RuCl3 (which is assumed to be as volatile as RuI3) leaves as fast as its vapour pressure in the model allows at 425 to 525 °C in rev-vdW-DF2; 375 to 625 °C in r²SCAN+rVV10; 425 to 500 °C in optB88-vdW. That rate is an upper bound, and the pressure can be several powers of ten off, so any etching, onset or end of growth there is unsure."}], "agreement": {"margin": 25.0, "all methods but RPBE": {"on_each_member's_sign": {"agree": 11, "disagree": 0}, "on_each_pair's_order": {"agree": 26, "disagree": 0, "too_close_to_tell": 29}}, "all methods": {"on_each_member's_sign": {"agree": 11, "disagree": 0}, "on_each_pair's_order": {"agree": 26, "disagree": 0, "too_close_to_tell": 29}}, "r²SCAN+rVV10 against rev-vdW-DF2": {"on_each_member's_sign": {"agree": 11, "disagree": 0}, "on_each_pair's_order": {"agree": 26, "disagree": 0, "too_close_to_tell": 29}, "mean_difference": 6.82, "mean_absolute_difference_as_percent_of_the_mean_size": 1.7, "mean_absolute_difference_in_changes_between_members_as_percent_of_their_mean_size": 8.7}, "optB88-vdW against rev-vdW-DF2": {"on_each_member's_sign": {"agree": 11, "disagree": 0}, "on_each_pair's_order": {"agree": 26, "disagree": 0, "too_close_to_tell": 29}, "mean_difference": 2.27, "mean_absolute_difference_as_percent_of_the_mean_size": 0.6, "mean_absolute_difference_in_changes_between_members_as_percent_of_their_mean_size": 3.6}, "RPBE against rev-vdW-DF2": {"on_each_member's_sign": {"agree": 6, "disagree": 0}, "on_each_pair's_order": {"agree": 11, "disagree": 0, "too_close_to_tell": 4}, "mean_difference": 58.3, "mean_absolute_difference_as_percent_of_the_mean_size": 14.6, "mean_absolute_difference_in_changes_between_members_as_percent_of_their_mean_size": 53.4}}}, {"quantity": "the lowest temperature at which the precursor by itself goes on depositing if its carbon can also become graphite with no barrier, in K", "methods_and_checks": ["Our own mean-field simulations of thermal ALD on one face of the film, every 25 °C from 50 to 650 °C, with rate constants from plane-wave DFT: rev-vdW-DF2's structures and vibrations, and each functional's single points. The model has only the film's own surface and buries free carbon only where a quantity says so, so it can miss the decomposition that ends a real window. It assumes that by-products never return, so that an uphill cycle can run, that a dose of Si or B limits itself, and that just one layer of a compound film can react in a cycle, and mixes freely. It also assumes that H and a co-reactant's own species don't crowd the precursor's, though in DFT's layers they do. Many windows rest on that, so a note gives rev-vdW-DF2's value with shared crowding where it differs. Each cycle has its own list of steps, whose choice can change a carbon-bearing precursor's growth hundreds of times, and decide whether there is any. A full layer can jam, since a step's products need their whole size in it, which can give a false lack of growth. Growth can be very sensitive to those sizes: making one residue 7% smaller cut one cycle's a hundredfold, and giving fragments that differ only in H their own sizes, in place of one, moved some onsets by over 200 K, in several functionals alike. Growth counts as the film's where it's near its composition, the precursor doesn't go on depositing with its residues, and no one foreign solid stays favoured, with over one atom a nm² of its foreign elements on the face, through all the doses (in unlimited growth, the precursor's) of the last cycle, or of most of the last ones where they swing. One usually is after some dose, so a real film may be impure. Growth doesn't count as self-limited where a longer dose of the precursor, or of a co-reactant with Al or Zn, was found to raise the deposit steeply, to several layers. All four functionals put every checked deposition from a halide, a carbonyl or RuO4 too far uphill, by about half of its enthalpy's mean size, so a lack of growth, or etching, may be false even where they agree. This model missed our pass mark against published processes (70% of each outcome right, and temperatures within 50 K, better than guessing their median and 75% in order). So did an earlier version, whose cases guided its changes. It ran at its own doses, on flat faces, and is fitted to no case, but wasn't built blind to any. Growth counted, self-limited or not, at any temperature that the paper tried, unless one foreign solid stayed favoured. The figures are rev-vdW-DF2's. Its new cases are too few for a pass. Of 6 processes that grew the metal, it grew it in 3, but all of those are just old cases with one more dose. In 6 that grew an oxide or a nitride, it grew no metal, but nothing else either. For 7 precursors, its temperatures of decomposition were a mean 219 K from the published ones (42% of the absolute temperature; +162 K with its sign), or 120 K (23%; +40 K) if their carbon can become graphite, against 85 K for guessing their median. Many of the published ones are only upper bounds, and one is disputed. On the old cases, which are no test of the changes, it grew the metal in 19 of the 24 that did (RPBE in 4, and rev-vdW-DF2 in 2 if every adsorbate crowds every other), and wrongly in 3 of the 11 that didn't. It was off by 78 K (16%; +58 K) in 18 lowest reported temperatures of growth, against 47 K for guessing, and by 267 K (50%; +255 K) in 8 of decomposition, or 126 K (24%; +37 K) with graphite, against 86 K. Temperatures outside 50 to 650 °C count as those ends, and without graphite 9 of the 15 precursors didn't decompose below 650 °C. Most of the processes that grew the metal burn the ligands of Ru, Rh or Ir, and none confirms the model's growth from a chloride, or of a silicide or an aluminide. The model also missed our pass mark on published processes for Co, Cu, Ni, Pt, W and four nitrides, with no silicide or aluminide among them. They were listed beforehand, but the model was then changed after runs on closely related cycles, and a few weren't calculated. In rev-vdW-DF2 it grew the metal in 13 of 15 that did (7 if every adsorbate crowds every other, and 4 in RPBE), though two of those were only a Cu precursor's own decomposition. The count stayed at 13 until more of nitrogen's steps were added, which made it 14, but that came after these results had been seen, so the gain is no test. It grew the metal in just 2 of 12 more that had been set aside as poorer tests. It grew a conducting nitride in 2 of 10 that did, and only from 450 °C. Of 28 that gave an oxide, another nitride or nothing, it wrongly grew the conductor in 11 (4 with that crowding), and nothing in 14. With O₂ or O₃ as the only co-reactant, all 12 processes of Co, Cu, Ni and W really gave oxides, but it gave the metal in 7. It was off by a mean 122 K (23% of the absolute temperature; +89 K with its sign) in 11 lowest reported temperatures of growth, most of all on the nitrides, against 79 K for guessing their median. In 11 temperatures of decomposition, many only bounds and none on Cu or Ni, it was off by 264 K (51%; +264 K), or 135 K (26%; +84 K) with graphite, against 66 K. Those figures count as 650 °C the 2 that didn't grow below that, and the 7 that didn't decompose (1 with graphite)."], "members": [{"member": "Ru(C6H6)(chd)", "note": "No temperature can be given in RPBE. With shared crowding, 598 K. The precursor's carbon has no sink in the model's main runs, so any that stays shuts the face, and limits the growth by assumption. A lack of deposition by the precursor alone, or a window's upper end, is therefore no sign that it's stable. In the other limit, if its carbon can also become graphite with no barrier, which may be too easy, the precursor alone first goes on depositing at 250 °C in rev-vdW-DF2.", "rev-vdW-DF2": 523.0, "r²SCAN+rVV10": 473.0, "optB88-vdW": 573.0}, {"member": "Ru(CO)5", "note": "Perhaps lower in RPBE. Any metal from the precursor by itself grows at this compound face's rates, though it would soon cover the face, so such growth may be false. The precursor's carbon has no sink in the model's main runs, so any that stays shuts the face, and limits the growth by assumption. A lack of deposition by the precursor alone, or a window's upper end, is therefore no sign that it's stable. In the other limit, if its carbon can also become graphite with no barrier, which may be too easy, the precursor alone first goes on depositing at 125 °C in rev-vdW-DF2.", "rev-vdW-DF2": 398.0, "r²SCAN+rVV10": 423.0, "optB88-vdW": 373.0, "RPBE": 323.0}, {"member": "Ru(EtCp)2", "note": "No temperature can be given in RPBE. The precursor's carbon has no sink in the model's main runs, so any that stays shuts the face, and limits the growth by assumption. A lack of deposition by the precursor alone, or a window's upper end, is therefore no sign that it's stable. In the other limit, if its carbon can also become graphite with no barrier, which may be too easy, the precursor alone first goes on depositing at 225 °C in rev-vdW-DF2.", "rev-vdW-DF2": 498.0, "r²SCAN+rVV10": 573.0, "optB88-vdW": 498.0}, {"member": "Ru(Me-amd)2(CO)2", "note": "No temperature can be given in RPBE. As the precursor lands, a ligand already lets go of much of its hold on the metal, so its binding includes that, and its first barriers aren't those of the whole molecule. Whether a search finds such a form is partly chance, and can make similar precursors' binding differ by over 2 eV. The precursor's carbon has no sink in the model's main runs, so any that stays shuts the face, and limits the growth by assumption. A lack of deposition by the precursor alone, or a window's upper end, is therefore no sign that it's stable. In the other limit, if its carbon can also become graphite with no barrier, which may be too easy, the precursor alone first goes on depositing at 200 °C in rev-vdW-DF2.", "rev-vdW-DF2": 473.0, "r²SCAN+rVV10": 498.0, "optB88-vdW": 473.0}, {"member": "Ru(acac)2(CO)2", "note": "No temperature can be given in RPBE. With shared crowding, 698 K. The precursor's carbon has no sink in the model's main runs, so any that stays shuts the face, and limits the growth by assumption. A lack of deposition by the precursor alone, or a window's upper end, is therefore no sign that it's stable. In the other limit, if its carbon can also become graphite with no barrier, which may be too easy, the precursor alone first goes on depositing at 450 °C in rev-vdW-DF2.", "rev-vdW-DF2": 723.0, "r²SCAN+rVV10": 773.0, "optB88-vdW": 773.0}, {"member": "Ru(acac)3", "note": "No temperature can be given in RPBE. With shared crowding, 698 K. As the precursor lands, a ligand already lets go of much of its hold on the metal, so its binding includes that, and its first barriers aren't those of the whole molecule. Whether a search finds such a form is partly chance, and can make similar precursors' binding differ by over 2 eV. The precursor's carbon has no sink in the model's main runs, so any that stays shuts the face, and limits the growth by assumption. A lack of deposition by the precursor alone, or a window's upper end, is therefore no sign that it's stable. In the other limit, if its carbon can also become graphite with no barrier, which may be too easy, the precursor alone first goes on depositing at 500 °C in rev-vdW-DF2.", "rev-vdW-DF2": 773.0, "r²SCAN+rVV10": 748.0, "optB88-vdW": 798.0}, {"member": "Ru(chd)(CO)3", "note": "Any metal from the precursor by itself grows at this compound face's rates, though it would soon cover the face, so such growth may be false. The precursor's carbon has no sink in the model's main runs, so any that stays shuts the face, and limits the growth by assumption. A lack of deposition by the precursor alone, or a window's upper end, is therefore no sign that it's stable. In the other limit, if its carbon can also become graphite with no barrier, which may be too easy, the precursor alone first goes on depositing at 175 °C in rev-vdW-DF2.", "rev-vdW-DF2": 448.0, "r²SCAN+rVV10": 473.0, "optB88-vdW": 423.0, "RPBE": 448.0}, {"member": "Ru(dmbd)(CO)3", "note": "The precursor's carbon has no sink in the model's main runs, so any that stays shuts the face, and limits the growth by assumption. A lack of deposition by the precursor alone, or a window's upper end, is therefore no sign that it's stable. In the other limit, if its carbon can also become graphite with no barrier, which may be too easy, the precursor alone first goes on depositing at 175 °C in rev-vdW-DF2.", "rev-vdW-DF2": 448.0, "r²SCAN+rVV10": 473.0, "optB88-vdW": 448.0, "RPBE": 523.0}, {"member": "Ru(tmm)(CO)3", "note": "With shared crowding, 448 K. The precursor's carbon has no sink in the model's main runs, so any that stays shuts the face, and limits the growth by assumption. A lack of deposition by the precursor alone, or a window's upper end, is therefore no sign that it's stable. In the other limit, if its carbon can also become graphite with no barrier, which may be too easy, the precursor alone first goes on depositing at 150 °C in rev-vdW-DF2.", "rev-vdW-DF2": 423.0, "r²SCAN+rVV10": 423.0, "optB88-vdW": 423.0, "RPBE": 423.0}, {"member": "Ru3(CO)12", "note": "Perhaps lower in RPBE. Any metal from the precursor by itself grows at this compound face's rates, though it would soon cover the face, so such growth may be false. The precursor's carbon has no sink in the model's main runs, so any that stays shuts the face, and limits the growth by assumption. A lack of deposition by the precursor alone, or a window's upper end, is therefore no sign that it's stable. In the other limit, if its carbon can also become graphite with no barrier, which may be too easy, the precursor alone first goes on depositing at 150 °C in rev-vdW-DF2.", "rev-vdW-DF2": 423.0, "r²SCAN+rVV10": 473.0, "optB88-vdW": 398.0, "RPBE": 323.0}, {"member": "RuCp2", "note": "No temperature can be given in RPBE. The precursor's carbon has no sink in the model's main runs, so any that stays shuts the face, and limits the growth by assumption. A lack of deposition by the precursor alone, or a window's upper end, is therefore no sign that it's stable. In the other limit, if its carbon can also become graphite with no barrier, which may be too easy, the precursor alone first goes on depositing at 250 °C in rev-vdW-DF2.", "rev-vdW-DF2": 523.0, "r²SCAN+rVV10": 548.0, "optB88-vdW": 548.0}, {"member": "[RuCl2(CO)3]2", "note": "Any metal from the precursor by itself grows at this compound face's rates, though it would soon cover the face, so such growth may be false. The precursor's carbon has no sink in the model's main runs, so any that stays shuts the face, and limits the growth by assumption. A lack of deposition by the precursor alone, or a window's upper end, is therefore no sign that it's stable. In the other limit, if its carbon can also become graphite with no barrier, which may be too easy, the precursor alone first goes on depositing at 300 °C in rev-vdW-DF2. RuCl3 (which is assumed to be as volatile as RuI3) leaves as fast as its vapour pressure in the model allows at 425 to 525 °C in rev-vdW-DF2; 375 to 625 °C in r²SCAN+rVV10; 425 to 500 °C in optB88-vdW. That rate is an upper bound, and the pressure can be several powers of ten off, so any etching, onset or end of growth there is unsure.", "rev-vdW-DF2": 573.0, "r²SCAN+rVV10": 648.0, "optB88-vdW": 598.0, "RPBE": 523.0}], "agreement": {"margin": 25.0, "all methods but RPBE": {"on_each_member's_sign": {"agree": 12, "disagree": 0}, "on_each_pair's_order": {"agree": 45, "disagree": 1, "too_close_to_tell": 20}}, "all methods": {"on_each_member's_sign": {"agree": 12, "disagree": 0}, "on_each_pair's_order": {"agree": 44, "disagree": 2, "too_close_to_tell": 20}}, "r²SCAN+rVV10 against rev-vdW-DF2": {"on_each_member's_sign": {"agree": 12, "disagree": 0}, "on_each_pair's_order": {"agree": 46, "disagree": 0, "too_close_to_tell": 20}, "mean_difference": 25.0, "mean_absolute_difference_as_percent_of_the_mean_size": 7.2, "mean_absolute_difference_in_changes_between_members_as_percent_of_their_mean_size": 32.4}, "optB88-vdW against rev-vdW-DF2": {"on_each_member's_sign": {"agree": 12, "disagree": 0}, "on_each_pair's_order": {"agree": 50, "disagree": 0, "too_close_to_tell": 16}, "mean_difference": 8.33, "mean_absolute_difference_as_percent_of_the_mean_size": 4.0, "mean_absolute_difference_in_changes_between_members_as_percent_of_their_mean_size": 24.1}, "RPBE against rev-vdW-DF2": {"on_each_member's_sign": {"agree": 6, "disagree": 0}, "on_each_pair's_order": {"agree": 6, "disagree": 0, "too_close_to_tell": 9}, "mean_difference": -25.0, "mean_absolute_difference_as_percent_of_the_mean_size": 11.1, "mean_absolute_difference_in_changes_between_members_as_percent_of_their_mean_size": 117.9}}}, {"quantity": "the width of the film's window of self-limited growth up to 400 °C, in K (25 for each temperature in it)", "methods_and_checks": ["Our own mean-field simulations of thermal ALD on one face of the film, every 25 °C from 50 to 650 °C, with rate constants from plane-wave DFT: rev-vdW-DF2's structures and vibrations, and each functional's single points. The model has only the film's own surface and buries free carbon only where a quantity says so, so it can miss the decomposition that ends a real window. It assumes that by-products never return, so that an uphill cycle can run, that a dose of Si or B limits itself, and that just one layer of a compound film can react in a cycle, and mixes freely. It also assumes that H and a co-reactant's own species don't crowd the precursor's, though in DFT's layers they do. Many windows rest on that, so a note gives rev-vdW-DF2's value with shared crowding where it differs. Each cycle has its own list of steps, whose choice can change a carbon-bearing precursor's growth hundreds of times, and decide whether there is any. A full layer can jam, since a step's products need their whole size in it, which can give a false lack of growth. Growth can be very sensitive to those sizes: making one residue 7% smaller cut one cycle's a hundredfold, and giving fragments that differ only in H their own sizes, in place of one, moved some onsets by over 200 K, in several functionals alike. Growth counts as the film's where it's near its composition, the precursor doesn't go on depositing with its residues, and no one foreign solid stays favoured, with over one atom a nm² of its foreign elements on the face, through all the doses (in unlimited growth, the precursor's) of the last cycle, or of most of the last ones where they swing. One usually is after some dose, so a real film may be impure. Growth doesn't count as self-limited where a longer dose of the precursor, or of a co-reactant with Al or Zn, was found to raise the deposit steeply, to several layers. All four functionals put every checked deposition from a halide, a carbonyl or RuO4 too far uphill, by about half of its enthalpy's mean size, so a lack of growth, or etching, may be false even where they agree. This model missed our pass mark against published processes (70% of each outcome right, and temperatures within 50 K, better than guessing their median and 75% in order). So did an earlier version, whose cases guided its changes. It ran at its own doses, on flat faces, and is fitted to no case, but wasn't built blind to any. Growth counted, self-limited or not, at any temperature that the paper tried, unless one foreign solid stayed favoured. The figures are rev-vdW-DF2's. Its new cases are too few for a pass. Of 6 processes that grew the metal, it grew it in 3, but all of those are just old cases with one more dose. In 6 that grew an oxide or a nitride, it grew no metal, but nothing else either. For 7 precursors, its temperatures of decomposition were a mean 219 K from the published ones (42% of the absolute temperature; +162 K with its sign), or 120 K (23%; +40 K) if their carbon can become graphite, against 85 K for guessing their median. Many of the published ones are only upper bounds, and one is disputed. On the old cases, which are no test of the changes, it grew the metal in 19 of the 24 that did (RPBE in 4, and rev-vdW-DF2 in 2 if every adsorbate crowds every other), and wrongly in 3 of the 11 that didn't. It was off by 78 K (16%; +58 K) in 18 lowest reported temperatures of growth, against 47 K for guessing, and by 267 K (50%; +255 K) in 8 of decomposition, or 126 K (24%; +37 K) with graphite, against 86 K. Temperatures outside 50 to 650 °C count as those ends, and without graphite 9 of the 15 precursors didn't decompose below 650 °C. Most of the processes that grew the metal burn the ligands of Ru, Rh or Ir, and none confirms the model's growth from a chloride, or of a silicide or an aluminide. The model also missed our pass mark on published processes for Co, Cu, Ni, Pt, W and four nitrides, with no silicide or aluminide among them. They were listed beforehand, but the model was then changed after runs on closely related cycles, and a few weren't calculated. In rev-vdW-DF2 it grew the metal in 13 of 15 that did (7 if every adsorbate crowds every other, and 4 in RPBE), though two of those were only a Cu precursor's own decomposition. The count stayed at 13 until more of nitrogen's steps were added, which made it 14, but that came after these results had been seen, so the gain is no test. It grew the metal in just 2 of 12 more that had been set aside as poorer tests. It grew a conducting nitride in 2 of 10 that did, and only from 450 °C. Of 28 that gave an oxide, another nitride or nothing, it wrongly grew the conductor in 11 (4 with that crowding), and nothing in 14. With O₂ or O₃ as the only co-reactant, all 12 processes of Co, Cu, Ni and W really gave oxides, but it gave the metal in 7. It was off by a mean 122 K (23% of the absolute temperature; +89 K with its sign) in 11 lowest reported temperatures of growth, most of all on the nitrides, against 79 K for guessing their median. In 11 temperatures of decomposition, many only bounds and none on Cu or Ni, it was off by 264 K (51%; +264 K), or 135 K (26%; +84 K) with graphite, against 66 K. Those figures count as 650 °C the 2 that didn't grow below that, and the 7 that didn't decompose (1 with graphite)."], "members": [{"member": "Ru(C6H6)(chd)", "note": "The precursor's carbon has no sink in the model's main runs, so any that stays shuts the face, and limits the growth by assumption. A lack of deposition by the precursor alone, or a window's upper end, is therefore no sign that it's stable. In the other limit, if its carbon can also become graphite with no barrier, which may be too easy, the precursor alone first goes on depositing at 250 °C in rev-vdW-DF2.", "rev-vdW-DF2": 0.0, "r²SCAN+rVV10": 0.0, "optB88-vdW": 0.0, "RPBE": 0.0}, {"member": "Ru(CO)5", "note": "Any metal from the precursor by itself grows at this compound face's rates, though it would soon cover the face, so such growth may be false. The precursor's carbon has no sink in the model's main runs, so any that stays shuts the face, and limits the growth by assumption. A lack of deposition by the precursor alone, or a window's upper end, is therefore no sign that it's stable. In the other limit, if its carbon can also become graphite with no barrier, which may be too easy, the precursor alone first goes on depositing at 125 °C in rev-vdW-DF2.", "rev-vdW-DF2": 0.0, "r²SCAN+rVV10": 0.0, "optB88-vdW": 0.0, "RPBE": 0.0}, {"member": "Ru(EtCp)2", "note": "The precursor's carbon has no sink in the model's main runs, so any that stays shuts the face, and limits the growth by assumption. A lack of deposition by the precursor alone, or a window's upper end, is therefore no sign that it's stable. In the other limit, if its carbon can also become graphite with no barrier, which may be too easy, the precursor alone first goes on depositing at 225 °C in rev-vdW-DF2.", "rev-vdW-DF2": 0.0, "r²SCAN+rVV10": 0.0, "optB88-vdW": 0.0, "RPBE": 0.0}, {"member": "Ru(Me-amd)2(CO)2", "note": "As the precursor lands, a ligand already lets go of much of its hold on the metal, so its binding includes that, and its first barriers aren't those of the whole molecule. Whether a search finds such a form is partly chance, and can make similar precursors' binding differ by over 2 eV. The precursor's carbon has no sink in the model's main runs, so any that stays shuts the face, and limits the growth by assumption. A lack of deposition by the precursor alone, or a window's upper end, is therefore no sign that it's stable. In the other limit, if its carbon can also become graphite with no barrier, which may be too easy, the precursor alone first goes on depositing at 200 °C in rev-vdW-DF2.", "rev-vdW-DF2": 0.0, "r²SCAN+rVV10": 0.0, "optB88-vdW": 0.0, "RPBE": 0.0}, {"member": "Ru(acac)2(CO)2", "note": "The precursor's carbon has no sink in the model's main runs, so any that stays shuts the face, and limits the growth by assumption. A lack of deposition by the precursor alone, or a window's upper end, is therefore no sign that it's stable. In the other limit, if its carbon can also become graphite with no barrier, which may be too easy, the precursor alone first goes on depositing at 450 °C in rev-vdW-DF2.", "rev-vdW-DF2": 0.0, "r²SCAN+rVV10": 0.0, "optB88-vdW": 0.0, "RPBE": 0.0}, {"member": "Ru(acac)3", "note": "As the precursor lands, a ligand already lets go of much of its hold on the metal, so its binding includes that, and its first barriers aren't those of the whole molecule. Whether a search finds such a form is partly chance, and can make similar precursors' binding differ by over 2 eV. The precursor's carbon has no sink in the model's main runs, so any that stays shuts the face, and limits the growth by assumption. A lack of deposition by the precursor alone, or a window's upper end, is therefore no sign that it's stable. In the other limit, if its carbon can also become graphite with no barrier, which may be too easy, the precursor alone first goes on depositing at 500 °C in rev-vdW-DF2.", "rev-vdW-DF2": 0.0, "r²SCAN+rVV10": 0.0, "optB88-vdW": 0.0, "RPBE": 0.0}, {"member": "Ru(chd)(CO)3", "note": "Any metal from the precursor by itself grows at this compound face's rates, though it would soon cover the face, so such growth may be false. The precursor's carbon has no sink in the model's main runs, so any that stays shuts the face, and limits the growth by assumption. A lack of deposition by the precursor alone, or a window's upper end, is therefore no sign that it's stable. In the other limit, if its carbon can also become graphite with no barrier, which may be too easy, the precursor alone first goes on depositing at 175 °C in rev-vdW-DF2.", "rev-vdW-DF2": 0.0, "r²SCAN+rVV10": 0.0, "optB88-vdW": 0.0, "RPBE": 0.0}, {"member": "Ru(dmbd)(CO)3", "note": "The precursor's carbon has no sink in the model's main runs, so any that stays shuts the face, and limits the growth by assumption. A lack of deposition by the precursor alone, or a window's upper end, is therefore no sign that it's stable. In the other limit, if its carbon can also become graphite with no barrier, which may be too easy, the precursor alone first goes on depositing at 175 °C in rev-vdW-DF2.", "rev-vdW-DF2": 0.0, "r²SCAN+rVV10": 0.0, "optB88-vdW": 0.0, "RPBE": 0.0}, {"member": "Ru(tmm)(CO)3", "note": "The precursor's carbon has no sink in the model's main runs, so any that stays shuts the face, and limits the growth by assumption. A lack of deposition by the precursor alone, or a window's upper end, is therefore no sign that it's stable. In the other limit, if its carbon can also become graphite with no barrier, which may be too easy, the precursor alone first goes on depositing at 150 °C in rev-vdW-DF2.", "rev-vdW-DF2": 0.0, "r²SCAN+rVV10": 0.0, "optB88-vdW": 0.0, "RPBE": 0.0}, {"member": "Ru3(CO)12", "note": "Any metal from the precursor by itself grows at this compound face's rates, though it would soon cover the face, so such growth may be false. The precursor's carbon has no sink in the model's main runs, so any that stays shuts the face, and limits the growth by assumption. A lack of deposition by the precursor alone, or a window's upper end, is therefore no sign that it's stable. In the other limit, if its carbon can also become graphite with no barrier, which may be too easy, the precursor alone first goes on depositing at 150 °C in rev-vdW-DF2.", "rev-vdW-DF2": 0.0, "r²SCAN+rVV10": 0.0, "optB88-vdW": 0.0, "RPBE": 0.0}, {"member": "RuCl4", "note": "With shared crowding, 0 K. At 175 °C rev-vdW-DF2 favours solid C after Al(C2H5)3, by 1.07 eV an atom. The model keeps such atoms on top, for another dose to remove, so a real film may be less pure, or that solid. Any metal from the precursor by itself grows at this compound face's rates, though it would soon cover the face, so such growth may be false. AlCl or RuCl3 (which is assumed to be as volatile as RuI3) leaves as fast as its vapour pressure in the model allows at 400 to 625 °C in rev-vdW-DF2; 350 to 600 °C in r²SCAN+rVV10; 175 to 200 and 425 to 650 °C in optB88-vdW. That rate is an upper bound, and the pressure can be several powers of ten off, so any etching, onset or end of growth there is unsure. Each functional takes free RuCl4 at its own lowest spin, with 0 unpaired electrons in rev-vdW-DF2, but 4 in r²SCAN+rVV10. On the face they all began from rev-vdW-DF2's spin, so one that favours another may bind it too weakly, by up to several tenths of an eV. At 50 °C in rev-vdW-DF2; 175 °C in optB88-vdW the cycles don't settle, but swing, and their mean is given. Such swings need the model's uniform layer, and may not be real. In rev-vdW-DF2 at 150 to 400 °C a dose converts or removes nearly all of the main solid in the one layer within reach, so with a deeper reach it might go on.", "rev-vdW-DF2": 50.0, "optB88-vdW": 0.0, "RPBE": 0.0}, {"member": "RuCp2", "note": "The precursor's carbon has no sink in the model's main runs, so any that stays shuts the face, and limits the growth by assumption. A lack of deposition by the precursor alone, or a window's upper end, is therefore no sign that it's stable. In the other limit, if its carbon can also become graphite with no barrier, which may be too easy, the precursor alone first goes on depositing at 250 °C in rev-vdW-DF2.", "rev-vdW-DF2": 0.0, "r²SCAN+rVV10": 0.0, "optB88-vdW": 0.0, "RPBE": 0.0}, {"member": "RuF5", "note": "AlF or AlF3 leaves as fast as its vapour pressure in the model allows at 375 to 500 °C in rev-vdW-DF2; 425 and 500 to 650 °C in r²SCAN+rVV10; 250 and 400 to 550 °C in optB88-vdW; 150 to 200 °C in RPBE. That rate is an upper bound, and the pressure can be several powers of ten off, so any etching, onset or end of growth there is unsure. At 300 °C in rev-vdW-DF2; 350 °C in optB88-vdW, where no growth is given, Ru starts to deposit within 200 more cycles, though perhaps not as the pure film. A functional was run so long at one temperature at most, so growth may start late at others too. At 350 to 400 °C in rev-vdW-DF2; 175 °C in RPBE the cycles don't settle, but swing, and their mean is given. Such swings need the model's uniform layer, and may not be real. In rev-vdW-DF2 at 400 °C a dose converts or removes nearly all of the main solid in the one layer within reach, so with a deeper reach it might go on.", "rev-vdW-DF2": 0.0, "r²SCAN+rVV10": 0.0, "optB88-vdW": 0.0, "RPBE": 0.0}, {"member": "RuH2(PF3)4", "note": "Any metal from the precursor by itself grows at this compound face's rates, though it would soon cover the face, so such growth may be false.", "rev-vdW-DF2": 0.0, "r²SCAN+rVV10": 0.0, "optB88-vdW": 0.0, "RPBE": 0.0}, {"member": "RuO4", "note": "RuO3 leaves as fast as its vapour pressure in the model allows at 425 to 450 °C in rev-vdW-DF2; 625 to 650 °C in r²SCAN+rVV10; 450 to 475 and 525 °C in optB88-vdW. That rate is an upper bound, and the pressure can be several powers of ten off, so any etching, onset or end of growth there is unsure. Near or below the simulated amounts of O*, DFT's layers rebuild the face or react, so their saturation is unsure, and a real face may go on reacting.", "rev-vdW-DF2": 0.0, "r²SCAN+rVV10": 0.0, "optB88-vdW": 0.0, "RPBE": 0.0}, {"member": "[RuCl2(CO)3]2", "note": "Any metal from the precursor by itself grows at this compound face's rates, though it would soon cover the face, so such growth may be false. The precursor's carbon has no sink in the model's main runs, so any that stays shuts the face, and limits the growth by assumption. A lack of deposition by the precursor alone, or a window's upper end, is therefore no sign that it's stable. In the other limit, if its carbon can also become graphite with no barrier, which may be too easy, the precursor alone first goes on depositing at 300 °C in rev-vdW-DF2. AlCl3 or RuCl3 (which is assumed to be as volatile as RuI3) leaves as fast as its vapour pressure in the model allows at 425 to 525 °C in rev-vdW-DF2; 375 to 625 °C in r²SCAN+rVV10; 75 and 425 to 500 °C in optB88-vdW. That rate is an upper bound, and the pressure can be several powers of ten off, so any etching, onset or end of growth there is unsure. In rev-vdW-DF2 at 175 to 400 °C a dose converts or removes nearly all of the main solid in the one layer within reach, so with a deeper reach it might go on.", "rev-vdW-DF2": 0.0, "r²SCAN+rVV10": 0.0, "optB88-vdW": 0.0, "RPBE": 0.0}]}]}